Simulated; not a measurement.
{"material": "P3₁21 GeO₂(10-11) on Ia-3 In₂O₃(100)", "family": "junctions of semiconductors and insulators", "design": {"substrate": "In2O3", "film": "GeO2 P3_121", "fit": 1}, "method": "One abrupt interface between two stoichiometric slabs in vacuum, at 0 K, with the film strained to the substrate. Indices are on the axes of each space group's standard setting. Each crystal was relaxed beforehand in r²SCAN+rVV10 in VASP. The learned potential PET-MAD ranked its faces and endings, and with D3 chose the arrangement, and but for magnetic metals and some other magnets set the film's thinning and inner displacements and each slab's far face, which DFT holds as they are. r²SCAN+rVV10 in our DFT code (PAW, 480 eV, dipole correction) relaxed up to 6 Å on each side of the interface, and the same atoms of each slab alone, for up to three pairs of endings. The values are those of the pair with the highest work of separation less the cost of its two cuts, which is the potential's less what the bare slabs gain in DFT. That pair's bare film is then compared, by its shape, with a table, made once beforehand, of the substrates that this library's calculations relaxed for the same cut of its face. Here the most like of them lies clearly above the lowest in a cell that tiles this one, of those with no more paired anions. So the film is also started from that lowest slab, strained to fit, and relaxed and run in the same way as the search's. It ends 0.42 J/m² lower, so the work of separation, the film's bare levels and the dipole are that film's. The field that carries the film's band edges to the interface in the joined cell is still fitted with the search's own film. Band edges are those of the unstrained bulk crystals in HSE06, plus any spin–orbit shift, lined up by the atoms' potentials in each slab's middle, and followed to the interface along any field there. The spin–orbit shifts of In₂O₃ and GeO₂ are from r²SCAN in VASP. A bare slab's levels follow its field only until a band edge reaches the Fermi level, but the dipole follows it all the way, as the joined cell's levels do.", "check_against_measurements": {"summary": "The valence offsets were compared with published measurements on 103 pairs, whatever face was measured, and the conduction offsets on 40, many of them derived from measured gaps. They were 0.91 and 0.93 eV off (root mean square). Half of the valence offsets were within 0.38 eV, but 19 missed by over 1 eV, and the worst by 3.9 eV. Sorted afterwards, those with a face that is said to be made neutral by a partly filled plane, or with a warning of a field, did no better than predicting no change, and those with a gap of over 6 eV were about 1.2 eV off. The work and the dipole are unchecked. About a fifth of the library was added after this comparison: most of its magnets, ordered alloys and semimetals, every crystal of over 24 atoms, and those with Pr, Nd or a noble gas.", "properties": {"valence offset": {"bar": "missed, with a mean error in a change of 0.92 eV, against a bar of 0.35 and 1.76 for predicting no change", "least_change_taken_as_resolved": "0.95 eV"}, "conduction offset": {"bar": "missed, with a mean error in a change of 0.70 eV, against a bar of 0.35 and 1.42 for predicting no change", "least_change_taken_as_resolved": "0.95 eV"}}}, "warnings": ["Only those faces of In₂O₃ that have small cells were tried, so it may have one of lower energy.", "Nothing tests how far the two crystals would react in time, or whether this interface could be grown. Other faces, endings or oxygen contents can give very different values."], "caution": "Some of these results are doubtful; see the notes after them.", "substrate": {"formula": "In2O3", "space_group": "Ia-3", "lattice_lengths_A": [10.15, 10.15, 10.15], "face": "(100)", "cells_in_the_ending": 1, "outer_planes_before_relaxing": "O₂, In₂ at 1.2 Å, In₂ at 1.5 Å, O₆ at 2.3 Å (the cut goes through a plane of O₈, and leaves it partly filled, with O₂)", "on_the_relaxed_bare_face": "each element's outermost atom lies at a depth of 0.0 Å for O and 1.2 Å for In", "hse06_gap_eV": 2.6, "r2scan_rvv10_gap_without_spin_orbit_coupling_eV": 1.61, "spin_orbit_coupling_included": true, "bare_ionisation_energy_eV": 8.43, "bare_electron_affinity_eV": 5.82}, "film": {"formula": "GeO2", "space_group": "P3_121", "lattice_lengths_A": [4.927, 4.927, 5.651], "face": "(10-11)", "cells_in_the_ending": 1, "outer_planes_before_relaxing": "O, GeO at 0.9 Å, GeO₂ at 1.3 Å, GeO at 1.8 Å", "on_the_relaxed_bare_face": "each element's outermost atom lies at a depth of 0.0 Å for O and 1.1 Å for Ge", "note": "The lattice lengths are the unstrained crystal's, and the bare levels the strained film's.", "hse06_gap_eV": 5.43, "r2scan_rvv10_gap_without_spin_orbit_coupling_eV": 4.14, "spin_orbit_coupling_included": true, "bare_ionisation_energy_eV": 9.46, "bare_electron_affinity_eV": 4.03}, "fit": "3 cells of GeO₂(10-11) on 1 of In₂O₃(100), with [1-10-1] along [001], in 103.0 Å² and 322 atoms; the film is strained by +1.4% and −2.9% in the plane and +0.4% along its normal", "values": {"valence_offset_eV": -1.38, "conduction_offset_eV": 1.44, "work_of_separation_J_per_m2": 1.49, "shortest_distance_across_A": 1.7, "interface_dipole_eV": -0.31, "alignment": "straddling (type I), with the lower conduction edge in In₂O₃ and the higher valence edge in In₂O₃"}, "standard_errors": {}, "definitions": {"valence_offset_eV": "The film's valence edge less the substrate's.", "conduction_offset_eV": "The film's conduction edge less the substrate's.", "work_of_separation_J_per_m2": "The energy to part the interface into two relaxed slabs, with the film still strained.", "shortest_distance_across_A": "The shortest distance between an atom of the substrate and one of the film.", "interface_dipole_eV": "How far joining raises the film's levels against the substrate's, from where a common vacuum level puts them."}, "search": ["the learned potential PET-MAD, with D3's dispersion, relaxed 96 placings of 2 pairs of endings, and has a work of separation of 1.86 J/m² for this one, against its own bare slabs", "In₂O₃ ends, before relaxing and in one cell of its face, in O₂, In₂ at 1.2 Å, In₂ at 1.5 Å, O₆ at 2.3 Å (the cut goes through a plane of O₈, and leaves it partly filled, with O₂)", "GeO₂ ends, before relaxing and in one cell of its face, in O, GeO at 0.9 Å, GeO₂ at 1.3 Å, GeO at 1.8 Å", "GeO₂ is chiral, and the search may have laid it in either hand"], "other_endings": ["with In₂O₃ ending in O, In₂ at 1.2 Å, In₂ at 1.5 Å, O₇ at 2.4 Å (the cut goes through a plane of O₈, and leaves it partly filled, with O), the search's own cells rank 0.28 J/m² behind in the same DFT, and that pair was taken no further"], "bonding": "shortest distance across 1.70 Å (Ge–O, the film's atom first); contacts within 1.17 times their covalent radii and 0.7 Å of both atoms' shortest: Ge–O 1.9 per nm² at 1.70–1.75 Å, O–In 3.9 per nm² at 2.04–2.25 Å", "structure": {"cell_A": [[10.15, 0.0, 0.0], [0.0, 10.15, 0.0], [0.0, 0.0, 56.0]], "symbols": "O O In In In In O O O O O O O O O O In In In In In In In In O O O O O O O O O O O O In In In In In In In In O O O O O O O O O O O O In In In In In In In In O O O O O O O O O O O O In In In In In In In In O O O O O O O O O O O O In In In In In In In In O O O O O O O O O O O O In In In In In In In In O O O O O O O O O O O O In In In In In In In In O O O O O O O O O O In In In In O O O O Ge O Ge O Ge O O O O Ge O Ge O Ge O O O O Ge O Ge O Ge O O O O Ge O Ge O Ge O O O O Ge O Ge O Ge O O O O Ge O Ge O Ge O O O O Ge O Ge O Ge O O O O Ge O Ge O Ge O O O O Ge O Ge O Ge O O O O Ge O Ge O Ge O O O O Ge O Ge O Ge O O O O Ge O Ge O Ge O O O O Ge O Ge O Ge O O O O Ge O Ge O Ge O O O O Ge O Ge O Ge O O O O Ge O Ge O Ge O O O O Ge O Ge O Ge O O O O Ge O Ge O Ge O O", "substrate_atoms": 160, "positions_from_the_learned_potential_A": [[8.84, 6.26, 6.79], [6.41, 3.89, 6.79], [5.58, 2.58, 8.0], [9.66, 7.57, 8.0], [2.54, 10.15, 8.55], [7.62, 5.08, 8.02], [1.37, 8.39, 8.69], [8.96, 3.63, 9.03], [6.27, 6.53, 9.03], [3.72, 1.76, 8.69], [8.68, 9.07, 9.05], [6.56, 1.08, 9.06], [6.18, 3.77, 9.64], [1.16, 1.14, 9.54], [9.04, 6.38, 9.64], [3.92, 9.01, 9.54], [7.53, 7.68, 10.3], [7.7, 2.47, 10.3], [2.54, 2.45, 10.45], [2.54, 7.7, 10.45], [5.19, 0.32, 10.4], [9.93, 4.76, 10.48], [10.04, 9.84, 10.4], [5.3, 5.39, 10.48], [9.04, 1.22, 11.4], [3.9, 3.89, 11.32], [6.19, 8.94, 11.4], [1.18, 6.27, 11.32], [3.56, 1.08, 11.71], [1.52, 9.07, 11.71], [6.69, 6.25, 11.83], [8.54, 3.91, 11.83], [3.91, 6.62, 11.66], [6.31, 1.55, 11.86], [8.92, 8.61, 11.86], [1.17, 3.53, 11.66], [2.54, 5.07, 12.56], [7.61, 0.0, 12.62], [9.8, 2.53, 12.94], [0.31, 7.62, 12.92], [5.43, 7.62, 12.94], [4.77, 2.53, 12.92], [7.61, 5.08, 13.31], [2.54, 0.0, 13.28], [6.28, 3.51, 14.04], [3.87, 8.58, 14.04], [1.2, 1.57, 14.04], [8.95, 6.64, 14.04], [6.64, 9.04, 14.13], [8.58, 1.11, 14.13], [3.51, 3.96, 14.13], [1.57, 6.19, 14.13], [1.11, 8.95, 14.5], [6.19, 6.28, 14.5], [3.96, 1.2, 14.5], [9.04, 3.87, 14.5], [2.54, 2.54, 15.47], [2.54, 7.61, 15.47], [7.61, 7.61, 15.47], [7.61, 2.54, 15.47], [0.0, 5.42, 15.47], [5.08, 9.81, 15.47], [5.08, 4.73, 15.47], [0.0, 0.34, 15.47], [3.96, 6.28, 16.44], [9.04, 8.95, 16.44], [1.11, 3.87, 16.44], [6.19, 1.2, 16.44], [8.58, 6.19, 16.8], [6.64, 3.96, 16.8], [1.57, 1.11, 16.8], [3.51, 9.04, 16.8], [8.95, 1.57, 16.89], [1.2, 6.64, 16.89], [3.87, 3.51, 16.89], [6.28, 8.58, 16.89], [7.61, 0.0, 17.66], [2.54, 5.08, 17.66], [4.73, 7.61, 18.0], [5.42, 2.54, 18.0], [0.34, 2.54, 18.0], [9.81, 7.61, 18.0], [2.54, 0.0, 18.34], [7.61, 5.08, 18.34], [1.2, 8.58, 19.11], [8.95, 3.51, 19.11], [6.28, 6.64, 19.11], [3.87, 1.57, 19.11], [1.57, 3.96, 19.2], [3.51, 6.19, 19.2], [8.58, 9.04, 19.2], [6.64, 1.11, 19.2], [6.19, 3.87, 19.57], [1.11, 1.2, 19.57], [9.04, 6.28, 19.57], [3.96, 8.95, 19.57], [7.61, 7.61, 20.54], [7.61, 2.54, 20.54], [2.54, 2.54, 20.54], [2.54, 7.61, 20.54], [5.08, 0.34, 20.54], [0.0, 4.73, 20.54], [0.0, 9.81, 20.54], [5.08, 5.42, 20.54], [9.04, 1.2, 21.51], [3.96, 3.87, 21.51], [6.19, 8.95, 21.51], [1.11, 6.28, 21.51], [3.51, 1.11, 21.88], [1.57, 9.04, 21.88], [6.64, 6.19, 21.88], [8.58, 3.96, 21.88], [3.87, 6.64, 21.97], [6.28, 1.57, 21.97], [8.95, 8.58, 21.97], [1.2, 3.51, 21.97], [2.54, 5.08, 22.7], [7.61, 10.15, 22.72], [9.85, 2.52, 23.07], [0.34, 7.61, 23.09], [5.37, 7.64, 23.1], [4.73, 2.52, 23.08], [7.62, 5.1, 23.45], [2.54, 10.14, 23.42], [6.27, 3.54, 24.31], [3.82, 8.58, 24.22], [1.23, 1.56, 24.18], [8.96, 6.64, 24.38], [6.58, 9.08, 24.22], [8.65, 1.08, 24.24], [3.46, 3.92, 24.2], [1.6, 6.21, 24.22], [1.07, 8.93, 24.62], [6.22, 6.28, 24.69], [3.99, 1.18, 24.6], [9.01, 3.88, 24.67], [2.63, 2.44, 25.68], [2.42, 7.7, 25.74], [7.61, 7.8, 25.56], [7.63, 2.41, 25.53], [0.17, 5.34, 25.54], [4.98, 9.83, 25.7], [4.92, 4.78, 25.51], [0.04, 0.31, 25.64], [3.92, 6.3, 26.52], [8.92, 9.07, 26.59], [1.1, 3.76, 26.61], [6.26, 1.2, 26.49], [1.61, 0.98, 26.89], [3.53, 8.98, 27.05], [8.92, 1.73, 27.11], [1.14, 6.5, 26.97], [3.95, 3.58, 26.91], [6.24, 8.6, 26.96], [7.54, 0.07, 27.69], [2.55, 5.03, 27.69], [4.69, 7.57, 28.04], [0.57, 2.29, 28.07], [2.07, 3.41, 29.13], [6.35, 6.56, 28.74], [2.0, 4.88, 49.21], [2.13, 2.0, 48.49], [2.25, 7.9, 47.1], [5.22, 2.62, 47.88], [1.88, 3.72, 48.05], [4.27, 0.14, 47.35], [2.61, 0.74, 47.45], [3.71, 7.04, 47.05], [2.92, 3.82, 46.57], [2.31, 1.07, 45.74], [5.61, 1.61, 45.14], [2.32, 4.0, 44.97], [1.75, 5.65, 44.63], [5.27, 3.33, 44.51], [0.99, 3.08, 44.3], [2.74, 6.96, 44.07], [3.64, 3.45, 43.94], [2.91, 0.29, 43.15], [2.47, 7.46, 42.43], [2.31, 4.8, 41.63], [2.43, 0.45, 41.47], [1.85, 2.06, 41.14], [2.05, 6.44, 41.08], [4.46, 2.84, 40.99], [2.83, 3.43, 40.68], [3.79, 10.06, 40.53], [3.06, 6.9, 39.73], [2.63, 3.92, 39.01], [2.47, 1.26, 38.21], [2.58, 7.06, 38.05], [5.38, 1.91, 37.72], [2.2, 2.9, 37.66], [1.22, 6.08, 37.58], [2.98, 10.04, 37.26], [3.94, 6.53, 37.11], [3.21, 3.37, 36.31], [2.78, 0.39, 35.59], [2.56, 7.85, 34.79], [2.73, 3.57, 34.64], [2.14, 5.18, 34.28], [5.71, 2.72, 34.27], [1.38, 2.57, 34.17], [3.14, 6.53, 33.82], [4.08, 2.99, 33.71], [3.41, 9.88, 32.95], [3.01, 7.07, 32.14], [2.85, 4.42, 31.55], [3.0, 10.1, 31.28], [2.33, 1.56, 31.13], [2.59, 6.01, 30.82], [4.76, 2.58, 30.48], [3.05, 3.02, 30.53], [0.92, 6.12, 30.3], [3.43, 6.22, 29.31], [5.38, 8.26, 49.21], [5.51, 5.38, 48.49], [5.64, 1.13, 47.1], [8.61, 6.0, 47.88], [5.26, 7.1, 48.05], [7.65, 3.52, 47.35], [6.0, 4.13, 47.45], [7.1, 0.27, 47.05], [6.3, 7.2, 46.57], [5.7, 4.46, 45.74], [8.99, 4.99, 45.14], [5.7, 7.38, 44.97], [5.14, 9.03, 44.63], [8.66, 6.72, 44.51], [4.37, 6.46, 44.3], [6.12, 0.19, 44.07], [7.02, 6.83, 43.94], [6.29, 3.67, 43.15], [5.86, 0.69, 42.43], [5.7, 8.18, 41.63], [5.81, 3.83, 41.47], [5.23, 5.45, 41.14], [5.44, 9.82, 41.08], [7.84, 6.23, 40.99], [6.22, 6.81, 40.68], [7.18, 3.29, 40.53], [6.44, 0.14, 39.73], [6.01, 7.31, 39.01], [5.85, 4.64, 38.21], [5.96, 0.3, 38.05], [8.76, 5.3, 37.72], [5.59, 6.29, 37.66], [4.61, 9.46, 37.58], [6.37, 3.28, 37.26], [7.33, 9.91, 37.11], [6.59, 6.75, 36.31], [6.16, 3.77, 35.59], [5.96, 1.1, 34.88], [6.1, 6.91, 34.64], [5.49, 8.52, 34.33], [9.12, 6.23, 34.17], [4.74, 5.92, 34.2], [6.46, 9.89, 33.91], [7.46, 6.4, 33.69], [6.67, 3.05, 32.84], [6.19, 0.28, 32.26], [6.29, 7.81, 31.32], [6.12, 3.41, 31.21], [5.72, 5.09, 31.12], [6.05, 9.47, 30.81], [8.32, 5.79, 30.71], [6.68, 6.37, 30.4], [4.34, 9.57, 30.27], [7.14, 10.13, 29.68], [8.77, 1.49, 49.21], [8.9, 8.77, 48.49], [9.02, 4.52, 47.1], [1.84, 9.38, 47.88], [8.64, 0.33, 48.05], [0.88, 6.91, 47.35], [9.38, 7.51, 47.45], [0.33, 3.66, 47.05], [9.69, 0.43, 46.57], [9.08, 7.84, 45.74], [2.22, 8.38, 45.14], [9.08, 0.62, 44.97], [8.52, 2.27, 44.63], [1.89, 10.1, 44.51], [7.76, 9.84, 44.3], [9.51, 3.58, 44.07], [0.26, 0.06, 43.94], [9.67, 7.06, 43.15], [9.24, 4.07, 42.43], [9.08, 1.41, 41.63], [9.2, 7.21, 41.47], [8.61, 8.83, 41.14], [8.82, 3.06, 41.08], [1.07, 9.61, 40.99], [9.6, 0.04, 40.68], [0.41, 6.68, 40.53], [9.83, 3.52, 39.73], [9.39, 0.54, 39.01], [9.23, 8.03, 38.21], [9.35, 3.68, 38.05], [2.0, 8.68, 37.72], [8.97, 9.67, 37.66], [7.99, 2.69, 37.58], [9.75, 6.66, 37.26], [0.56, 3.14, 37.11], [9.98, 10.14, 36.31], [9.54, 7.15, 35.59], [9.41, 4.56, 34.59], [9.46, 0.18, 34.65], [8.91, 1.83, 34.43], [2.33, 9.5, 34.27], [8.08, 9.33, 34.26], [9.92, 3.11, 33.8], [0.7, 9.79, 33.72], [10.06, 6.81, 32.82], [9.73, 3.28, 32.04], [9.06, 0.54, 31.99], [9.69, 6.78, 31.1], [9.23, 8.36, 30.44], [8.88, 2.08, 31.11], [1.54, 9.22, 30.81], [10.06, 9.84, 30.79], [7.53, 2.82, 30.31], [9.88, 1.25, 29.8]], "relaxed_positions_A": [[8.84, 6.26, 6.79], [6.41, 3.89, 6.79], [5.58, 2.58, 8.0], [9.66, 7.57, 8.0], [2.54, 10.15, 8.55], [7.62, 5.08, 8.02], [1.37, 8.39, 8.69], [8.96, 3.63, 9.03], [6.27, 6.53, 9.03], [3.72, 1.76, 8.69], [8.68, 9.07, 9.05], [6.56, 1.08, 9.06], [6.18, 3.77, 9.64], [1.16, 1.14, 9.54], [9.04, 6.38, 9.64], [3.92, 9.01, 9.54], [7.53, 7.68, 10.3], [7.7, 2.47, 10.3], [2.54, 2.45, 10.45], [2.54, 7.7, 10.45], [5.19, 0.32, 10.4], [9.93, 4.76, 10.48], [10.04, 9.84, 10.4], [5.3, 5.39, 10.48], [9.04, 1.22, 11.4], [3.9, 3.89, 11.32], [6.19, 8.94, 11.4], [1.18, 6.27, 11.32], [3.56, 1.08, 11.71], [1.52, 9.07, 11.71], [6.69, 6.25, 11.83], [8.54, 3.91, 11.83], [3.91, 6.62, 11.66], [6.31, 1.55, 11.86], [8.92, 8.61, 11.86], [1.17, 3.53, 11.66], [2.54, 5.07, 12.56], [7.61, 0.0, 12.62], [9.8, 2.53, 12.94], [0.31, 7.62, 12.92], [5.43, 7.62, 12.94], [4.77, 2.53, 12.92], [7.61, 5.08, 13.31], [2.54, 0.0, 13.28], [6.28, 3.51, 14.04], [3.87, 8.58, 14.04], [1.2, 1.57, 14.04], [8.95, 6.64, 14.04], [6.64, 9.04, 14.13], [8.58, 1.11, 14.13], [3.51, 3.96, 14.13], [1.57, 6.19, 14.13], [1.11, 8.95, 14.5], [6.19, 6.28, 14.5], [3.96, 1.2, 14.5], [9.04, 3.87, 14.5], [2.54, 2.54, 15.47], [2.54, 7.61, 15.47], [7.61, 7.61, 15.47], [7.61, 2.54, 15.47], [0.0, 5.42, 15.47], [5.08, 9.81, 15.47], [5.08, 4.73, 15.47], [0.0, 0.34, 15.47], [3.96, 6.28, 16.44], [9.04, 8.95, 16.44], [1.11, 3.87, 16.44], [6.19, 1.2, 16.44], [8.58, 6.19, 16.8], [6.64, 3.96, 16.8], [1.57, 1.11, 16.8], [3.51, 9.04, 16.8], [8.95, 1.57, 16.89], [1.2, 6.64, 16.89], [3.87, 3.51, 16.89], [6.28, 8.58, 16.89], [7.61, 0.0, 17.66], [2.54, 5.08, 17.66], [4.73, 7.61, 18.0], [5.42, 2.54, 18.0], [0.34, 2.54, 18.0], [9.81, 7.61, 18.0], [2.54, 0.0, 18.34], [7.61, 5.08, 18.34], [1.2, 8.58, 19.11], [8.95, 3.51, 19.11], [6.28, 6.64, 19.11], [3.87, 1.57, 19.11], [1.57, 3.96, 19.2], [3.51, 6.19, 19.2], [8.58, 9.04, 19.2], [6.64, 1.11, 19.2], [6.19, 3.87, 19.57], [1.11, 1.2, 19.57], [9.04, 6.28, 19.57], [3.96, 8.95, 19.57], [7.61, 7.61, 20.54], [7.61, 2.54, 20.54], [2.54, 2.54, 20.54], [2.54, 7.61, 20.54], [5.08, 0.34, 20.54], [0.0, 4.73, 20.54], [0.0, 9.81, 20.54], [5.08, 5.42, 20.54], [9.04, 1.2, 21.51], [3.96, 3.87, 21.51], [6.19, 8.95, 21.51], [1.11, 6.28, 21.51], [3.51, 1.11, 21.88], [1.57, 9.04, 21.88], [6.64, 6.19, 21.88], [8.58, 3.96, 21.88], [3.87, 6.64, 21.97], [6.28, 1.57, 21.97], [8.95, 8.58, 21.97], [1.2, 3.51, 21.97], [2.54, 5.08, 22.7], [7.61, 10.15, 22.72], [9.85, 2.52, 23.07], [0.35, 7.61, 23.08], [5.37, 7.64, 23.1], [4.73, 2.52, 23.07], [7.62, 5.1, 23.44], [2.54, 10.14, 23.42], [6.27, 3.54, 24.3], [3.83, 8.57, 24.22], [1.23, 1.56, 24.18], [8.96, 6.64, 24.37], [6.59, 9.08, 24.22], [8.64, 1.09, 24.24], [3.46, 3.92, 24.2], [1.6, 6.21, 24.22], [1.07, 8.94, 24.62], [6.23, 6.28, 24.7], [3.99, 1.18, 24.6], [9.01, 3.89, 24.69], [2.64, 2.44, 25.68], [2.42, 7.7, 25.75], [7.61, 7.8, 25.55], [7.62, 2.41, 25.53], [0.17, 5.35, 25.54], [4.98, 9.83, 25.7], [4.92, 4.77, 25.5], [0.04, 0.31, 25.63], [3.92, 6.3, 26.51], [8.92, 9.08, 26.57], [1.1, 3.77, 26.6], [6.26, 1.2, 26.48], [1.6, 0.98, 26.89], [3.53, 8.98, 27.05], [8.92, 1.74, 27.12], [1.14, 6.5, 26.98], [3.95, 3.58, 26.91], [6.26, 8.59, 26.97], [7.54, 0.07, 27.68], [2.56, 5.03, 27.68], [4.7, 7.57, 28.02], [0.57, 2.3, 28.05], [2.07, 3.41, 29.13], [6.35, 6.55, 28.74], [2.0, 4.88, 49.19], [2.13, 2.0, 48.46], [2.26, 7.9, 47.08], [5.23, 2.62, 47.85], [1.88, 3.72, 48.03], [4.27, 0.14, 47.32], [2.62, 0.75, 47.43], [3.72, 7.04, 47.03], [2.92, 3.82, 46.54], [2.32, 1.07, 45.71], [5.61, 1.61, 45.12], [2.32, 4.0, 44.94], [1.76, 5.65, 44.6], [5.27, 3.34, 44.48], [0.99, 3.08, 44.28], [2.74, 6.96, 44.04], [3.64, 3.45, 43.92], [2.91, 0.29, 43.12], [2.48, 7.46, 42.41], [2.32, 4.8, 41.61], [2.43, 0.45, 41.45], [1.85, 2.07, 41.11], [2.06, 6.44, 41.05], [4.46, 2.85, 40.97], [2.83, 3.43, 40.66], [3.79, 10.06, 40.5], [3.06, 6.91, 39.71], [2.63, 3.92, 38.99], [2.47, 1.26, 38.19], [2.58, 7.06, 38.03], [5.38, 1.92, 37.7], [2.21, 2.91, 37.63], [1.23, 6.08, 37.55], [2.99, 10.05, 37.24], [3.95, 6.53, 37.08], [3.21, 3.37, 36.29], [2.78, 0.39, 35.57], [2.55, 7.85, 34.79], [2.73, 3.56, 34.61], [2.14, 5.17, 34.27], [5.72, 2.72, 34.25], [1.37, 2.56, 34.15], [3.14, 6.53, 33.81], [4.08, 2.98, 33.69], [3.42, 9.87, 32.95], [3.01, 7.07, 32.14], [2.85, 4.42, 31.56], [3.0, 10.1, 31.27], [2.34, 1.56, 31.15], [2.6, 6.0, 30.81], [4.76, 2.57, 30.48], [3.05, 3.02, 30.53], [0.92, 6.1, 30.3], [3.44, 6.22, 29.31], [5.39, 8.26, 49.19], [5.52, 5.39, 48.46], [5.64, 1.14, 47.08], [8.61, 6.0, 47.85], [5.26, 7.1, 48.03], [7.65, 3.52, 47.32], [6.0, 4.13, 47.43], [7.1, 0.28, 47.03], [6.31, 7.2, 46.54], [5.7, 4.46, 45.71], [8.99, 4.99, 45.12], [5.7, 7.39, 44.94], [5.14, 9.04, 44.6], [8.66, 6.72, 44.48], [4.38, 6.46, 44.28], [6.13, 0.2, 44.04], [7.03, 6.83, 43.92], [6.29, 3.67, 43.12], [5.86, 0.69, 42.41], [5.7, 8.18, 41.61], [5.81, 3.83, 41.45], [5.23, 5.45, 41.11], [5.44, 9.82, 41.05], [7.84, 6.23, 40.97], [6.22, 6.81, 40.66], [7.18, 3.3, 40.5], [6.44, 0.14, 39.71], [6.01, 7.31, 38.99], [5.85, 4.65, 38.19], [5.97, 0.3, 38.03], [8.77, 5.3, 37.7], [5.59, 6.29, 37.63], [4.61, 9.46, 37.55], [6.37, 3.28, 37.24], [7.33, 9.91, 37.08], [6.6, 6.75, 36.29], [6.16, 3.77, 35.57], [5.96, 1.1, 34.87], [6.1, 6.9, 34.62], [5.49, 8.51, 34.33], [9.13, 6.23, 34.15], [4.73, 5.92, 34.18], [6.46, 9.89, 33.89], [7.46, 6.39, 33.66], [6.68, 3.05, 32.83], [6.18, 0.29, 32.26], [6.29, 7.82, 31.34], [6.12, 3.41, 31.2], [5.72, 5.09, 31.13], [6.05, 9.47, 30.8], [8.32, 5.79, 30.71], [6.68, 6.37, 30.4], [4.34, 9.56, 30.27], [7.15, 10.14, 29.68], [8.77, 1.5, 49.19], [8.9, 8.77, 48.46], [9.02, 4.52, 47.08], [1.84, 9.38, 47.85], [8.65, 0.33, 48.03], [0.89, 6.91, 47.32], [9.38, 7.51, 47.43], [0.33, 3.66, 47.03], [9.69, 0.43, 46.54], [9.08, 7.84, 45.71], [2.23, 8.38, 45.12], [9.09, 0.62, 44.94], [8.52, 2.27, 44.6], [1.89, 10.1, 44.48], [7.76, 9.85, 44.28], [9.51, 3.58, 44.04], [0.26, 0.06, 43.92], [9.68, 7.06, 43.12], [9.24, 4.08, 42.41], [9.08, 1.41, 41.61], [9.2, 7.22, 41.45], [8.61, 8.83, 41.11], [8.82, 3.06, 41.05], [1.08, 9.61, 40.97], [9.6, 0.05, 40.66], [0.41, 6.68, 40.5], [9.83, 3.52, 39.71], [9.39, 0.54, 38.99], [9.23, 8.03, 38.19], [9.35, 3.68, 38.03], [2.0, 8.68, 37.7], [8.97, 9.67, 37.63], [7.99, 2.7, 37.55], [9.75, 6.66, 37.24], [0.56, 3.15, 37.08], [9.98, 10.14, 36.29], [9.55, 7.16, 35.57], [9.4, 4.56, 34.6], [9.46, 0.18, 34.62], [8.91, 1.83, 34.43], [2.33, 9.5, 34.25], [8.08, 9.32, 34.25], [9.91, 3.11, 33.79], [0.7, 9.78, 33.7], [10.07, 6.81, 32.81], [9.72, 3.29, 32.04], [9.06, 0.55, 32.0], [9.69, 6.78, 31.08], [9.23, 8.36, 30.44], [8.87, 2.08, 31.1], [1.54, 9.22, 30.82], [10.06, 9.84, 30.79], [7.53, 2.82, 30.3], [9.89, 1.25, 29.8]], "largest_force_eV_per_A": 0.043}, "notes_on_the_results": {"warnings": ["In₂O₃'s bare levels, and so the dipole, are those of its partly filled plane, and may be far from a real surface's. So may the line-up, where the crystals hardly bond.", "The slab of GeO₂ carries a field, by which its levels are put 0.29 eV higher at the interface than in its middle. The values are less sure for that.", "Alone, the slab of GeO₂ has states deep in its gap, as a face that isn't fully reconstructed does. Its bare levels, the dipole and the work may therefore be far from a real surface's, and so may the line-up where the crystals hardly bond.", "The joined cell has rearranged, moving an atom of O in In₂O₃ by 2.9 Å and an atom of O in GeO₂ by 1.9 Å, and another search could end elsewhere.", "The crystals have begun to react or mix, and the values include that. These atoms have lost at least half of their shortest bonds to their own crystal, and are bonded to the other: 1 O of In₂O₃ (from In to Ge).", "Alone, the slab of GeO₂ has rearranged, moving an atom of O by 2.0 Å. Its bare levels are that slab's, and the work is measured against it.", "The joined cell is the search's own, and wasn't started again from the lower bare film, so it may not be the lowest. A lower one would have a higher work, and could have another line-up and dipole.", "The comparison with measurements had each search's own bare slabs and joined cell, so it doesn't test a work that is found this way."]}, "run_times": ["structure search with the learned potential PET-MAD and D3 (322 atoms): 2,095 s on 16 vCPUs (AMD EPYC).", "r²SCAN+rVV10 potentials and edges of a bulk crystal in our DFT code, 2 runs (9 to 40 atoms): 4 to 42 s each on 16 vCPUs (AMD EPYC, Intel Xeon).", "HSE06 band edges of a bulk crystal in our DFT code (40 atoms): 15 s on 60 vCPUs (AMD EPYC).", "HSE06 band edges of a bulk crystal in our DFT code (9 atoms): 9 s on 16 vCPUs (AMD EPYC).", "r²SCAN+rVV10 relaxation of a slab in our DFT code, 5 runs (160 to 322 atoms): 285 to 1,064 s each on 16 vCPUs (AMD EPYC).", "r²SCAN+rVV10 single point of a slab in our DFT code, 5 runs (160 to 322 atoms): 61 to 354 s each on 16 vCPUs (AMD EPYC).", "r²SCAN+rVV10 relaxation of the film that starts from the table's slab in our DFT code (162 atoms): 201 s on 16 vCPUs (Intel Xeon).", "r²SCAN+rVV10 single point of the film that starts from the table's slab in our DFT code (162 atoms): 83 s on 16 vCPUs (Intel Xeon).", "HSE06 band edges of In₂O₃, at listed points and over the zone, in our DFT code (40 atoms): 23 s on 16 vCPUs (Intel Xeon).", "HSE06 band edges of GeO₂, at listed points and over the zone, in our DFT code (9 atoms): 12 s on 16 vCPUs (Intel Xeon)."]}